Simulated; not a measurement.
{"film": "amorphous In–Zn oxide (In:Zn = 1:1)", "defect": "an added N₂ molecule", "series": "N₂ molecules in amorphous In–Zn oxide (In:Zn = 1:1), from site to site", "method": "Plane-wave PAW DFT in our DFT code, at the one k-point (¼, ¼, ¼) and at the film's own fixed lattice. r²SCAN found the structures, with the middle of a smooth cutoff at 330 eV in the searches and then at 540 eV. HSE06, DD-PBE0 and HISS are single points at those structures, at 510 eV. DD-PBE0 has 1/ε∞ = 0.248 of exact exchange, by the film's calculated ε∞, and HISS is a double range-separated hybrid. An even number of electrons was relaxed without spin, and then tested for a lower magnetic state in r²SCAN, but not in the hybrids. \"HSE06, relaxed\" is no single point, but has each structure converged again in HSE06. At each charge DFT relaxed starting structures about the site. Where a first round of those gave a form of the wanted sort, with an even number of electrons, a learned potential proposed more. The lowest form of that sort was taken, which needn't be the lowest in the cell. Where hops were searched, it then settled, step by step, into any lower minimum that it reaches with its charge kept, either over less than 0.2 eV or, if that minimum is no hop away, by a way no higher than its lowest hop. The film wasn't annealed about it. Only whole, neutral N₂ was searched. The first starts lay within about 3.5 Å of the chosen O, and were followed wherever they relaxed to. No dispersion correction was added, which would lower a molecule's energy in the film. Its turning and rattling are treated as harmonic vibrations, which is crude in a wide void. A hop moves the defect by over 1.5 Å, or changes which anions are bonded to each other. It keeps its charge all the way, and in r²SCAN has a barrier back of at least 0.15 eV. Ways on which the charge leaves for a band weren't aimed at, and don't count. A hop may only cross the void that it's in, and leaving that can take several times as much, so the lowest doesn't show how mobile it is. It starts beside its cell's widest void, so the barriers to leaving that are probably higher than those between narrower places. A hop's barrier is r²SCAN's highest saddle over the start, with no zero-point energy or correction for images. Where it has several, those within 0.1 eV of that one were tested too, and some lower ones, as where its prefactor is large. Its rate adds the waiting time over any of them that lengthens the wait by a quarter or more in some method. An untested one may still be the slowest. A rate is along that one way, and counts no time in any minimum but the start. A hop's end may fall further. A single hop may be undone, so these aren't the activation energies of diffusion. Climbing-image nudged elastic bands (NEBs) ran towards the likeliest neighbouring minima. A saddle was sought at each hump, and any that converged was relaxed down both sides, until saddles, or NEBs with no hump, joined the two ends, or a few rounds had run. The lowest hops found are given, with each sort of end in turn. Rates are from harmonic transition-state theory with quantum modes and no thermal expansion, times Skodje and Truhlar's tunnelling factor for a parabolic barrier. A prefactor is one saddle's rate divided by exp(−barrier/kT), so it includes the zero-point energy, which the barrier leaves out. Every method's rate has r²SCAN's prefactor, in which any other mode within 15 cm⁻¹ of zero counts as 15. The modes are the whole cell's, at the lower cutoff. Structures and charges are r²SCAN's. A way that was still unjoined after a few rounds of NEBs was dropped, unless those put it under every joined hop, in which case more were run. In, Ga and Zn count as bonded to O, F or N within 2.65, 2.35 and 2.5 Å, and to Cl within 0.35 more. Two anions are bonded within 2.1 Å, or 2.3 with Cl. A metal's count of O leaves out an added O₂. Its bond to O is broken or made if it passes that length by 0.15 Å on both sides.", "film's_making": "The film is modelled by 7 cubic, periodic and stoichiometric cells of 162 atoms, with no surface and no hydrogen of their own. A learned potential cooled each from a melt, at 10 K/ps from 1,900 to 700 K, at no pressure. 5 more of this film's cells were dropped for beginning to crystallise. r²SCAN relaxed the cells to zero pressure, though a cube keeps a shear stress of about 1 GPa, and aged them: it put a vacancy (neutral, and +2) or a proton at each O, or a hydride beside each metal atom, relaxed, undid that and relaxed again, and kept any form that was over 0.04 eV lower with no O–O or metal–metal bond. A wider search can still find lower ones. A sputtered or ALD film isn't made so, and its structure may differ.", "known_errors": "At 14 sites of seven such defects in two compositions, r²SCAN's search was repeated with about twice the starts and paths. Two, of F and Cl in an O's place, found lower starts and hadn't ended. Of the others' 14 lowest barriers, eight stayed within 0.05 eV, and six fell, by 3 to 23%, so a lower hop is often missed. Converged again in cells four times as large, in r²SCAN at the lower cutoff, 13 barriers moved by 0.06 eV (root mean square; 4% of their mean), and one of them by about 20%. Another, which moves 26 atoms, didn't converge there. At the same structures, 94 r²SCAN barriers, none of them O₂'s, differed in VASP by 0.05 eV (root mean square; 4% of their mean), and the oxide ion's by 9%. Against the RPA at the same structures, 131 barriers of F, Cl, N₂ and the oxide ion differed by 8% in r²SCAN, 4% in HSE06, 5% in DD-PBE0 and 14% in HISS (root mean squares, over their mean of 1.3 eV). These defects' prefactors weren't tested, and nor was the harmonic approximation.", "lab_check": "We know of no measured barrier or rate that is surely this defect's, so these values are unchecked.", "cell": {"atoms": "In36 Zn36 O90", "side_Å": 12.77, "film's_density_g/cm³": 6.32}, "site": "cell 2, site 124, an O that was chosen beside its cell's widest void", "charges": [{"charge": "0", "start": {"it_is": "an N₂ molecule", "bonds": ["N–N at 1.098 Å"], "its_anions": [{"atom": "N", "its_metals_(and_how_many_O_each_has)": "none", "Bader_charge_e": -0.08}, {"atom": "N", "its_metals_(and_how_many_O_each_has)": "none", "Bader_charge_e": -0.04}]}, "search": "12 relaxations at neighbouring places, 9 NEBs and 11 saddles, some of which may be the same", "hops": [{"hop": "N₂ moves to another place", "its_move_Å": 5.23, "saddles_on_the_way": 1, "film's_change": {"furthest_move": "N by 5.32 Å", "move_over_0.5_Å": "2 N and 1 O", "bonds_broken": "1 Zn–O"}, "saddle": {"its_unstable_mode_moves_most": "N", "bonds": ["N–N at 1.108 Å"], "its_anions": [{"atom": "N", "its_metals_(and_how_many_O_each_has)": "Zn at 2.39 Å (4 O), Zn at 2.42 Å (4 O), In at 2.53 Å (4 O)", "Bader_charge_e": -0.17}, {"atom": "N", "its_metals_(and_how_many_O_each_has)": "none", "Bader_charge_e": -0.01}], "atoms_within_3.5_Å_of_the_moving_N_xyz": "N 0.00 0.00 0.00; N 0.02 1.10 -0.14; O 0.11 -0.49 -2.16; O -2.55 -0.29 0.08; In 2.54 0.86 -0.11; O -0.52 -0.02 2.70; In -1.67 -1.39 -1.70; O 1.77 1.21 1.75; Zn -0.11 1.83 2.14; Zn -2.34 1.57 -0.28; Zn -2.27 -0.29 1.99; O 3.04 -1.20 -0.39; Zn 1.53 -0.46 2.89; O -1.67 2.62 1.21", "imaginary_wavenumber_cm⁻¹": 87}, "end": {"it_is": "an N₂ molecule", "bonds": ["N–N at 1.098 Å"], "its_anions": [{"atom": "N", "its_metals_(and_how_many_O_each_has)": "In at 2.59 Å (5 O)", "Bader_charge_e": -0.04}, {"atom": "N", "its_metals_(and_how_many_O_each_has)": "In at 2.52 Å (5 O)", "Bader_charge_e": -0.13}]}, "end_over_the_start_eV": {"r²SCAN": 0.43, "HSE06": 0.5, "DD-PBE0": 0.5, "HISS": 0.5, "HSE06, relaxed": 0.51}, "barrier_eV": {"r²SCAN": 2.9, "HSE06": 2.95, "DD-PBE0": 2.95, "HISS": 3.03, "HSE06, relaxed": 2.94}, "barrier's_range_across_methods": {"eV": 0.13, "percent_of_their_mean": 4}, "zero-point_change_eV": 0.02, "rates": {"100 °C": {"prefactor_THz": 4.8, "log10_of_the_rate_per_second": {"r²SCAN": -26.5, "HSE06": -27.1, "DD-PBE0": -27.2, "HISS": -28.2, "HSE06, relaxed": -27.0}, "range_in_decades": 1.7}, "250 °C": {"prefactor_THz": 5.3, "log10_of_the_rate_per_second": {"r²SCAN": -15.2, "HSE06": -15.6, "DD-PBE0": -15.7, "HISS": -16.4, "HSE06, relaxed": -15.6}, "range_in_decades": 1.2}, "400 °C": {"prefactor_THz": 5.5, "log10_of_the_rate_per_second": {"r²SCAN": -9.0, "HSE06": -9.3, "DD-PBE0": -9.4, "HISS": -9.9, "HSE06, relaxed": -9.2}, "range_in_decades": 1.0}}}], "barriers_of_the_other_hops_that_were_found,_in_r²SCAN_at_the_lower_cutoff_eV": [2.91, 3.45, 3.94]}], "note_on_the_runs": "A run of rough relaxations has up to four, with the time of all and the steps of the longest.", "run_times": ["rough r²SCAN relaxations of a search, in our DFT code, 3 runs (164 atoms): 570 to 862 s each on 4 vCPUs (AMD EPYC).", "rough r²SCAN bands, with their saddles and descents, in our DFT code, 9 runs (164 atoms): 515 to 6,909 s each on 4 vCPUs (AMD EPYC, Intel Xeon).", "r²SCAN saddle search and single point, in our DFT code (164 atoms): 351 s on 8 vCPUs (AMD EPYC 9755).", "single points in HSE06, DD-PBE0, HISS, with the search for lower states, in our DFT code, 2 runs (164 atoms): 878 to 1,141 s each on 16 vCPUs (AMD EPYC, AMD EPYC 9755).", "HSE06 saddle search and single point, in our DFT code (164 atoms): 909 s on 16 vCPUs (AMD EPYC).", "r²SCAN relaxation and single point, in our DFT code (164 atoms): 282 s on 8 vCPUs (AMD EPYC 9755).", "HSE06 relaxation and single point, in our DFT code (164 atoms): 388 s on 16 vCPUs (AMD EPYC).", "the whole cell's rough r²SCAN force constants, by finite differences, in our DFT code, 2 runs (164 atoms): 15,170 to 22,886 s each on 4 vCPUs (AMD EPYC, Intel Xeon)."]}